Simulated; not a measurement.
{"formula": "Sr2Ir3O9", "space_group": "I23", "property": "plasma frequency and Fermi velocity", "method": {"name": "r²SCAN", "program": "The DFT code and BoltzTraP2 26.3.1", "known_error": "In our tests on 28 metals, its plasma frequencies missed the measured ones by 13% in the median and were mostly too high, most of all in the magnets Fe and FeSn, at 1.7 and 2.6 times the measured."}, "notes": ["BoltzTraP2 interpolated the bands from 83 irreducible k-points. The sums over the Fermi surface are at 300 K, without spin–orbit coupling. The plasma frequency is Drude's, unscreened. All electrons are taken to have one mean free path λ, which isn't calculated. Correlations that make electrons heavier are left out.", "These are the figures of the magnetic order that is given, and can change much with that order.", "The remaining notes are on the crystal's structure and ground state.", "Without a U, r²SCAN can turn an insulating oxide or halide with moments into a metal.", "r²SCAN can give a metal moments that are too large, or that the real one lacks, and can choose the wrong order."], "structure": {"cell": {"a": 9.167}, "sites": [["Sr", "8c", 0.1963, 0.1963, 0.1963], ["Ir", "12e", 0.3634, 0.5, 0], ["O", "12d", 0.3316, 0, 0], ["O", "24f", 0.0179, 0.3472, 0.7148]], "relaxed_in": "r²SCAN", "starting_structure": "a guess, made by putting other elements into another crystal's structure, and relaxing or resizing it with learned potentials"}, "values": {"plasma_frequency_eV": 0.91, "rms_fermi_velocity_1e5_m_per_s": 2.19, "resistivity_times_mean_free_path_1e-16_ohm_m2": 142, "spin_polarisation_of_current_percent": -99}, "ground_state": {"method": "r²SCAN", "program": "dft", "energy_above_hull_meV_per_atom": 12, "magnetic_order": "ferromagnetic"}, "notes_on_the_results": {"notes": ["The mean plasma frequency is 0.06 eV for the majority spin and 0.91 eV for the minority spin, which add in squares. In these sums the two spins have 0.02 and 0.07 states per eV and atom, with root-mean-square velocities of 0.33 and 2.45 × 10⁵ m/s. With one relaxation time, the current's spin polarisation is 99%, in favour of the minority spin.", "The remaining notes are on the crystal's structure and ground state.", "Spin–orbit coupling takes the ground state's density of states at the Fermi level from 0.13 to 0.41 per eV per atom.", "Spin–orbit coupling takes the ground state's largest spin moment from 0.29 to 0.16 μB."]}, "run_times": {"this_property": ["r²SCAN single point with band energies, 5 runs (28 atoms, 256 k-points, spin-polarised): from 39 s (bands at 18 k-points) to 3.5 min (bands at 320 k-points) on 16 vCPUs (AMD EPYC), summing to 9.1 min.", "BoltzTraP2, band interpolation and Boltzmann transport, 3 runs (28 atoms, 15 bands): from 5 s (18 irreducible k-points) to 6 s (83 irreducible k-points) on 4 vCPUs (Intel Xeon), summing to 16 s.", "Together these used 2.4 vCPU-hours."]}}